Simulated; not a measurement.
{"series": "The size of a vacancy of Te in crystals with a gap, at the charge 0", "what_changes": "the host", "about": "These values are gathered from the members' own records, and the series may have further members that aren't given here. A pair of members is compared in the methods that have both. The methods disagree on it if two put it in opposite orders, each by more than any stated margin, and it's otherwise too close to tell if one is within that margin. Signs are counted likewise. A percentage is null where the mean size is within the margin. Agreement between methods doesn't show that they're right.", "quantities": [{"quantity": "the relaxation volume, in Å³", "methods_and_checks": ["Plane-wave PAW DFT, from supercells' stresses, with each method on its own lattice. Against measurements, and as a share of their mean size, HSE06 missed the volumes of 12 dopants in Si, Ge, GaAs and diamond by 20% on average, the pressure shifts of 16 levels in Si, Ge, GaAs and InP by 19%, and the traceless dipoles of 6 defects in Si and diamond by 26%, with every clear sign right. Most of those levels' shifts are largely the band's own. No other host was checked, and so no oxide or nitride."], "members": [{"member": "zinc-blende CdTe", "HSE06": -20.9, "DD-r²SCAN": -23.7, "r²SCAN": -24.7}, {"member": "zinc-blende ZnTe", "HSE06": -12.8, "DD-r²SCAN": -13.9, "r²SCAN": -14.3}], "agreement": {"margin": 0.7, "all methods": {"on_each_member's_sign": {"agree": 2, "disagree": 0}, "on_each_pair's_order": {"agree": 1, "disagree": 0}}, "DD-r²SCAN against HSE06": {"on_each_member's_sign": {"agree": 2, "disagree": 0}, "on_each_pair's_order": {"agree": 1, "disagree": 0}, "mean_difference": -1.95, "mean_absolute_difference_as_percent_of_the_mean_size": 11.6, "mean_absolute_difference_in_changes_between_members_as_percent_of_their_mean_size": 21.0}, "r²SCAN against HSE06": {"on_each_member's_sign": {"agree": 2, "disagree": 0}, "on_each_pair's_order": {"agree": 1, "disagree": 0}, "mean_difference": -2.65, "mean_absolute_difference_as_percent_of_the_mean_size": 15.7, "mean_absolute_difference_in_changes_between_members_as_percent_of_their_mean_size": 28.4}}}]}